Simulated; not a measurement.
{"series": "On BaF₂(111), one Ba atom takes 1 of a neutral base", "what_changes": "the ligand", "about": "These values are gathered from the members' own records, and the series may have further members that aren't given here. A pair of members is compared in the methods that have both. The methods disagree on it if two put it in opposite orders, each by more than any stated margin, and it's otherwise too close to tell if one is within that margin. Signs are counted likewise. A percentage is null where the mean size is within the margin. Agreement between methods doesn't show that they're right.", "quantities": [{"quantity": "the energy to take up the last ligand, in eV", "methods_and_checks": ["A model of a step in thermal atomic layer etching. Materials and reagents are varied systematically, so this pair needn't be a known or workable etch. Each value is the energy of its equation's right side less the left, so a large positive one is a very unfavourable step. What isn't in square brackets is a gas. Each gas is the one written molecule, though some would condense or form dimers, as those of Al and Ga do strongly. Plane-wave PAW DFT, with no zero-point terms. Learned potentials proposed the structures, r²SCAN+rVV10 converged them, and any other method is a single point on those. RPBE has no dispersion term, so can put a state that dispersion binds, as it does a large adsorbed molecule, far too high. This sort of step hasn't been checked against measurements on surfaces. With two or more ligands on the atom, one search alone can miss a far lower form. "], "members": [{"member": "CO", "note": "[surface] + CO → [Ba with 1 CO].", "r²SCAN+rVV10": -0.19, "HSE06-D3(BJ)": -0.21, "rev-vdW-DF2": -0.16, "RPBE": -0.01, "ωB97M-V": -0.17}, {"member": "NH₃", "note": "[surface] + NH₃ → [Ba with 1 NH₃].", "r²SCAN+rVV10": -0.46, "HSE06-D3(BJ)": -0.49, "rev-vdW-DF2": -0.43, "RPBE": -0.22, "ωB97M-V": -0.46}, {"member": "PMe₃", "note": "[surface] + PMe₃ → [Ba with 1 PMe₃]. PMe₃ is trimethylphosphine.", "r²SCAN+rVV10": -0.58, "HSE06-D3(BJ)": -0.66, "rev-vdW-DF2": -0.46, "RPBE": 0.24, "ωB97M-V": -0.59}, {"member": "TMEDA", "note": "[surface] + TMEDA → [Ba with 1 TMEDA]. TMEDA is tetramethylethylenediamine.", "r²SCAN+rVV10": -0.94, "HSE06-D3(BJ)": -1.08, "rev-vdW-DF2": -0.81, "RPBE": 0.17, "ωB97M-V": -0.97}, {"member": "py", "note": "[surface] + pyridine → [Ba with 1 py]. py is pyridine.", "r²SCAN+rVV10": -0.56, "HSE06-D3(BJ)": -0.62, "rev-vdW-DF2": -0.46, "RPBE": 0.11, "ωB97M-V": -0.57}], "agreement": {"margin": 0.03, "all methods but RPBE": {"on_each_member's_sign": {"agree": 5, "disagree": 0}, "on_each_pair's_order": {"agree": 7, "disagree": 0, "too_close_to_tell": 3}}, "all methods": {"on_each_member's_sign": {"agree": 1, "disagree": 3, "too_close_to_tell": 1}, "on_each_pair's_order": {"agree": 2, "disagree": 8}}, "HSE06-D3(BJ) against r²SCAN+rVV10": {"on_each_member's_sign": {"agree": 5, "disagree": 0}, "on_each_pair's_order": {"agree": 9, "disagree": 0, "too_close_to_tell": 1}, "mean_difference": -0.066, "mean_absolute_difference_as_percent_of_the_mean_size": 12.1, "mean_absolute_difference_in_changes_between_members_as_percent_of_their_mean_size": 17.9}, "rev-vdW-DF2 against r²SCAN+rVV10": {"on_each_member's_sign": {"agree": 5, "disagree": 0}, "on_each_pair's_order": {"agree": 7, "disagree": 0, "too_close_to_tell": 3}, "mean_difference": 0.082, "mean_absolute_difference_as_percent_of_the_mean_size": 15.0, "mean_absolute_difference_in_changes_between_members_as_percent_of_their_mean_size": 17.9}, "ωB97M-V against r²SCAN+rVV10": {"on_each_member's_sign": {"agree": 5, "disagree": 0}, "on_each_pair's_order": {"agree": 9, "disagree": 0, "too_close_to_tell": 1}, "mean_difference": -0.006, "mean_absolute_difference_as_percent_of_the_mean_size": 2.6, "mean_absolute_difference_in_changes_between_members_as_percent_of_their_mean_size": 6.8}, "RPBE against r²SCAN+rVV10": {"on_each_member's_sign": {"agree": 1, "disagree": 3, "too_close_to_tell": 1}, "on_each_pair's_order": {"agree": 2, "disagree": 7, "too_close_to_tell": 1}, "mean_difference": 0.604, "mean_absolute_difference_as_percent_of_the_mean_size": 110.6, "mean_absolute_difference_in_changes_between_members_as_percent_of_their_mean_size": 150.6}}}, {"quantity": "the energy for the atom to leave with its ligands, in eV", "methods_and_checks": ["A model of a step in thermal atomic layer etching. Materials and reagents are varied systematically, so this pair needn't be a known or workable etch. Each value is the energy of its equation's right side less the left, so a large positive one is a very unfavourable step. What isn't in square brackets is a gas. Each gas is the one written molecule, though some would condense or form dimers, as those of Al and Ga do strongly. Plane-wave PAW DFT, with no zero-point terms. Learned potentials proposed the structures, r²SCAN+rVV10 converged them, and any other method is a single point on those. RPBE has no dispersion term, so can put a state that dispersion binds, as it does a large adsorbed molecule, far too high. This sort of step hasn't been checked against measurements on surfaces. With two or more ligands on the atom, one search alone can miss a far lower form. "], "members": [{"member": "CO", "note": "[Ba with 1 CO] → [vacancy] + BaF₂(CO).", "r²SCAN+rVV10": 5.91, "HSE06-D3(BJ)": 5.86, "rev-vdW-DF2": 5.43, "RPBE": 4.17, "ωB97M-V": 6.14}, {"member": "NH₃", "note": "[Ba with 1 NH₃] → [vacancy] + BaF₂(NH₃).", "r²SCAN+rVV10": 5.75, "HSE06-D3(BJ)": 5.68, "rev-vdW-DF2": 5.27, "RPBE": 4.01, "ωB97M-V": 5.95}, {"member": "PMe₃", "note": "[Ba with 1 PMe₃] → [vacancy] + BaF₂(PMe₃).", "r²SCAN+rVV10": 5.92, "HSE06-D3(BJ)": 5.89, "rev-vdW-DF2": 5.38, "RPBE": 3.71, "ωB97M-V": 6.17}, {"member": "TMEDA", "note": "[Ba with 1 TMEDA] → [vacancy] + BaF₂(TMEDA).", "r²SCAN+rVV10": 5.68, "HSE06-D3(BJ)": 5.76, "rev-vdW-DF2": 5.16, "RPBE": 3.48, "ωB97M-V": 5.89}, {"member": "py", "note": "[Ba with 1 py] → [vacancy] + BaF₂(py).", "r²SCAN+rVV10": 5.81, "HSE06-D3(BJ)": 5.75, "rev-vdW-DF2": 5.25, "RPBE": 3.66, "ωB97M-V": 6.0}], "agreement": {"margin": 0.03, "all methods but RPBE": {"on_each_member's_sign": {"agree": 5, "disagree": 0}, "on_each_pair's_order": {"agree": 6, "disagree": 1, "too_close_to_tell": 3}}, "all methods": {"on_each_member's_sign": {"agree": 5, "disagree": 0}, "on_each_pair's_order": {"agree": 5, "disagree": 3, "too_close_to_tell": 2}}, "HSE06-D3(BJ) against r²SCAN+rVV10": {"on_each_member's_sign": {"agree": 5, "disagree": 0}, "on_each_pair's_order": {"agree": 7, "disagree": 1, "too_close_to_tell": 2}, "mean_difference": -0.026, "mean_absolute_difference_as_percent_of_the_mean_size": 1.0, "mean_absolute_difference_in_changes_between_members_as_percent_of_their_mean_size": 51.6}, "rev-vdW-DF2 against r²SCAN+rVV10": {"on_each_member's_sign": {"agree": 5, "disagree": 0}, "on_each_pair's_order": {"agree": 8, "disagree": 0, "too_close_to_tell": 2}, "mean_difference": -0.516, "mean_absolute_difference_as_percent_of_the_mean_size": 8.9, "mean_absolute_difference_in_changes_between_members_as_percent_of_their_mean_size": 34.4}, "ωB97M-V against r²SCAN+rVV10": {"on_each_member's_sign": {"agree": 5, "disagree": 0}, "on_each_pair's_order": {"agree": 9, "disagree": 0, "too_close_to_tell": 1}, "mean_difference": 0.216, "mean_absolute_difference_as_percent_of_the_mean_size": 3.7, "mean_absolute_difference_in_changes_between_members_as_percent_of_their_mean_size": 23.4}, "RPBE against r²SCAN+rVV10": {"on_each_member's_sign": {"agree": 5, "disagree": 0}, "on_each_pair's_order": {"agree": 7, "disagree": 2, "too_close_to_tell": 1}, "mean_difference": -2.01, "mean_absolute_difference_as_percent_of_the_mean_size": 34.5, "mean_absolute_difference_in_changes_between_members_as_percent_of_their_mean_size": 218.7}}}, {"quantity": "the energy of the whole removal from this site, in eV", "methods_and_checks": ["A model of a step in thermal atomic layer etching. Materials and reagents are varied systematically, so this pair needn't be a known or workable etch. Each value is the energy of its equation's right side less the left, so a large positive one is a very unfavourable step. What isn't in square brackets is a gas. Each gas is the one written molecule, though some would condense or form dimers, as those of Al and Ga do strongly. Plane-wave PAW DFT, with no zero-point terms. Learned potentials proposed the structures, r²SCAN+rVV10 converged them, and any other method is a single point on those. RPBE has no dispersion term, so can put a state that dispersion binds, as it does a large adsorbed molecule, far too high. This sort of step hasn't been checked against measurements on surfaces. With two or more ligands on the atom, one search alone can miss a far lower form. "], "members": [{"member": "CO", "note": "[surface] + CO → [vacancy] + BaF₂(CO).", "r²SCAN+rVV10": 5.73, "HSE06-D3(BJ)": 5.65, "rev-vdW-DF2": 5.26, "RPBE": 4.17, "ωB97M-V": 5.97}, {"member": "NH₃", "note": "[surface] + NH₃ → [vacancy] + BaF₂(NH₃).", "r²SCAN+rVV10": 5.29, "HSE06-D3(BJ)": 5.19, "rev-vdW-DF2": 4.84, "RPBE": 3.8, "ωB97M-V": 5.49}, {"member": "PMe₃", "note": "[surface] + PMe₃ → [vacancy] + BaF₂(PMe₃).", "r²SCAN+rVV10": 5.34, "HSE06-D3(BJ)": 5.24, "rev-vdW-DF2": 4.92, "RPBE": 3.96, "ωB97M-V": 5.58}, {"member": "TMEDA", "note": "[surface] + TMEDA → [vacancy] + BaF₂(TMEDA).", "r²SCAN+rVV10": 4.73, "HSE06-D3(BJ)": 4.67, "rev-vdW-DF2": 4.35, "RPBE": 3.65, "ωB97M-V": 4.92}, {"member": "py", "note": "[surface] + pyridine → [vacancy] + BaF₂(py).", "r²SCAN+rVV10": 5.25, "HSE06-D3(BJ)": 5.12, "rev-vdW-DF2": 4.79, "RPBE": 3.77, "ωB97M-V": 5.43}], "agreement": {"margin": 0.03, "all methods but RPBE": {"on_each_member's_sign": {"agree": 5, "disagree": 0}, "on_each_pair's_order": {"agree": 10, "disagree": 0}}, "all methods": {"on_each_member's_sign": {"agree": 5, "disagree": 0}, "on_each_pair's_order": {"agree": 9, "disagree": 0, "too_close_to_tell": 1}}, "HSE06-D3(BJ) against r²SCAN+rVV10": {"on_each_member's_sign": {"agree": 5, "disagree": 0}, "on_each_pair's_order": {"agree": 10, "disagree": 0}, "mean_difference": -0.094, "mean_absolute_difference_as_percent_of_the_mean_size": 1.8, "mean_absolute_difference_in_changes_between_members_as_percent_of_their_mean_size": 7.7}, "rev-vdW-DF2 against r²SCAN+rVV10": {"on_each_member's_sign": {"agree": 5, "disagree": 0}, "on_each_pair's_order": {"agree": 10, "disagree": 0}, "mean_difference": -0.436, "mean_absolute_difference_as_percent_of_the_mean_size": 8.3, "mean_absolute_difference_in_changes_between_members_as_percent_of_their_mean_size": 10.5}, "ωB97M-V against r²SCAN+rVV10": {"on_each_member's_sign": {"agree": 5, "disagree": 0}, "on_each_pair's_order": {"agree": 10, "disagree": 0}, "mean_difference": 0.21, "mean_absolute_difference_as_percent_of_the_mean_size": 4.0, "mean_absolute_difference_in_changes_between_members_as_percent_of_their_mean_size": 8.1}, "RPBE against r²SCAN+rVV10": {"on_each_member's_sign": {"agree": 5, "disagree": 0}, "on_each_pair's_order": {"agree": 9, "disagree": 0, "too_close_to_tell": 1}, "mean_difference": -1.4, "mean_absolute_difference_as_percent_of_the_mean_size": 26.5, "mean_absolute_difference_in_changes_between_members_as_percent_of_their_mean_size": 51.2}}}, {"quantity": "the energy of the whole removal from the bulk crystal, in eV", "methods_and_checks": ["A model of a step in thermal atomic layer etching. Materials and reagents are varied systematically, so this pair needn't be a known or workable etch. Each value is the energy of its equation's right side less the left, so a large positive one is a very unfavourable step. What isn't in square brackets is a gas. Each gas is the one written molecule, though some would condense or form dimers, as those of Al and Ga do strongly. Plane-wave PAW DFT, with no zero-point terms. Learned potentials proposed the structures, r²SCAN+rVV10 converged them, and any other method is a single point on those. RPBE has no dispersion term, so can put a state that dispersion binds, as it does a large adsorbed molecule, far too high. This sort of step hasn't been checked against measurements on surfaces. With two or more ligands on the atom, one search alone can miss a far lower form. "], "members": [{"member": "CO", "note": "[Ba's share of the crystal] + CO → BaF₂(CO).", "r²SCAN+rVV10": 3.78, "HSE06-D3(BJ)": 3.8, "rev-vdW-DF2": 3.45, "RPBE": 2.66, "ωB97M-V": 3.93}, {"member": "NH₃", "note": "[Ba's share of the crystal] + NH₃ → BaF₂(NH₃).", "r²SCAN+rVV10": 3.34, "HSE06-D3(BJ)": 3.34, "rev-vdW-DF2": 3.03, "RPBE": 2.29, "ωB97M-V": 3.44}, {"member": "PMe₃", "note": "[Ba's share of the crystal] + PMe₃ → BaF₂(PMe₃).", "r²SCAN+rVV10": 3.4, "HSE06-D3(BJ)": 3.39, "rev-vdW-DF2": 3.11, "RPBE": 2.45, "ωB97M-V": 3.54}, {"member": "TMEDA", "note": "[Ba's share of the crystal] + TMEDA → BaF₂(TMEDA).", "r²SCAN+rVV10": 2.79, "HSE06-D3(BJ)": 2.83, "rev-vdW-DF2": 2.54, "RPBE": 2.14, "ωB97M-V": 2.87}, {"member": "py", "note": "[Ba's share of the crystal] + pyridine → BaF₂(py).", "r²SCAN+rVV10": 3.31, "HSE06-D3(BJ)": 3.28, "rev-vdW-DF2": 2.98, "RPBE": 2.26, "ωB97M-V": 3.39}], "agreement": {"margin": 0.03, "all methods but RPBE": {"on_each_member's_sign": {"agree": 5, "disagree": 0}, "on_each_pair's_order": {"agree": 9, "disagree": 0, "too_close_to_tell": 1}}, "all methods": {"on_each_member's_sign": {"agree": 5, "disagree": 0}, "on_each_pair's_order": {"agree": 9, "disagree": 0, "too_close_to_tell": 1}}, "HSE06-D3(BJ) against r²SCAN+rVV10": {"on_each_member's_sign": {"agree": 5, "disagree": 0}, "on_each_pair's_order": {"agree": 9, "disagree": 0, "too_close_to_tell": 1}, "mean_difference": 0.004, "mean_absolute_difference_as_percent_of_the_mean_size": 0.6, "mean_absolute_difference_in_changes_between_members_as_percent_of_their_mean_size": 8.2}, "rev-vdW-DF2 against r²SCAN+rVV10": {"on_each_member's_sign": {"agree": 5, "disagree": 0}, "on_each_pair's_order": {"agree": 9, "disagree": 0, "too_close_to_tell": 1}, "mean_difference": -0.302, "mean_absolute_difference_as_percent_of_the_mean_size": 9.1, "mean_absolute_difference_in_changes_between_members_as_percent_of_their_mean_size": 9.7}, "ωB97M-V against r²SCAN+rVV10": {"on_each_member's_sign": {"agree": 5, "disagree": 0}, "on_each_pair's_order": {"agree": 9, "disagree": 0, "too_close_to_tell": 1}, "mean_difference": 0.11, "mean_absolute_difference_as_percent_of_the_mean_size": 3.3, "mean_absolute_difference_in_changes_between_members_as_percent_of_their_mean_size": 9.7}, "RPBE against r²SCAN+rVV10": {"on_each_member's_sign": {"agree": 5, "disagree": 0}, "on_each_pair's_order": {"agree": 9, "disagree": 0, "too_close_to_tell": 1}, "mean_difference": -0.964, "mean_absolute_difference_as_percent_of_the_mean_size": 29.0, "mean_absolute_difference_in_changes_between_members_as_percent_of_their_mean_size": 50.2}}}]}